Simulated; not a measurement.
{"formula": "Fr2NaRh3F12", "space_group": "R-3m", "property": "orbital make-up of the electronic states", "method": {"name": "r²SCAN, with Löwdin's projections of the states", "program": "our DFT code", "known_error": "In our tests on 61 crystals, our DFT code and VASP agreed within 0.05 eV on a centre and 1 point on a share nine times in ten, but another choice of orbitals often changes a share by 10 to 60% of itself, and typically moves a centre by 0.1 eV, or by 0.3 for an early metal's d and 0.7 for a metal's p."}, "notes": ["Our DFT code projects the states on free atoms' orbitals, made orthogonal by Löwdin's method, and our own script averages over energy, so counts and shares are approximate.", "A shell's centre is the mean energy of the middle 80% of its filled states, over all its element's atoms, and its marks are the means around their 10% and 90% points. Its count includes its share of the bonds, so a formally empty shell has one too.", "What a shell has below the lowest energy that is counted, as in the 2s bands of N, O and F, is left out, so its count can be short.", "Energies are from the valence-band top, and states are counted down to −12 eV. A shell may have gaps between its marks, so its centre is a mean and needn't be a level. Weight in a distant band can pull a mark far out, and the centre too.", "The shares of the highest filled and the lowest empty state are means over any states that are degenerate with them. Those within 0.3 eV can differ, since a flatter band nearby can outweigh that state.", "The rest of the states lies in shells that aren't named, such as most elements' outer s, or in no orbital, as between the atoms. Most metals' empty p shells aren't projected on, so their neighbours' counts and shares take in part of that weight.", "The values leave out spin–orbit coupling.", "The remaining notes are on the crystal's structure and ground state.", "Nearly all the compounds of Fr from which the hull is built are copies of like elements' compounds, so a missing competing phase is likelier than usual.", "In our tests on compounds of Rh, Ir, Pd, Pt or Au with oxygen or a halogen, the gap in r²SCAN was typically 30 to 50% narrower than HSE06's, which may itself be too wide.", "With spin–orbit coupling a gap in r²SCAN is usually too narrow, so it needn't be nearer the real one than the gap without."], "values": {"filled_shells": {"Rh 4d": {"electrons_per_atom": 7.0, "centre_eV": -2.09, "lower_mark_eV": -6.6, "upper_mark_eV": -0.1}, "F 2p": {"electrons_per_atom": 5.6, "centre_eV": -4.36, "lower_mark_eV": -6.7, "upper_mark_eV": -2.2}}, "shares_within_0.3_eV_of_the_valence_band_top_percent": {"Rh 4d": 69, "F 2p": 29, "the rest": 2}, "shares_within_0.3_eV_of_the_conduction_band_bottom_percent": {"Rh 4d": 72, "F 2p": 21, "the rest": 7}, "shares_of_the_highest_filled_state_percent": {"Rh 4d": 69, "F 2p": 29, "the rest": 2}, "shares_of_the_lowest_empty_state_percent": {"Rh 4d": 73, "F 2p": 20, "the rest": 7}}, "structure": {"cell": {"a": 7.369, "c": 19.191}, "sites": [["Fr", "6c", 0, 0, 0.373], ["Na", "3a", 0, 0, 0], ["Rh", "9d", 0.5, 0, 0.5], ["F", "18h", 0.1362, 0.8638, 0.1829], ["F", "18h", 0.1464, 0.8536, 0.9347]], "relaxed_in": "r²SCAN", "starting_structure": "a guess, made by putting other elements into another crystal's structure, with its cell estimated from like compounds, by learned potentials and a fit to DFT's volumes"}, "ground_state": {"method": "r²SCAN", "program": "our DFT code", "energy_above_hull_meV_per_atom": 0, "magnetic_order": "none"}, "run_times": {"this_property": ["Our DFT code, r²SCAN single point with density of states (18 atoms, 4×4×4 k-mesh, 9×9×9 k-mesh for the density of states): 29 s on 16 vCPUs (Intel Xeon)."]}}